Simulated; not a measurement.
{"material": "Fd-3m HfW₂(100) on Fm-3m NaCl(100)", "family": "metals on semiconductors and insulators", "design": {"substrate": "NaCl", "film": "HfW2", "fit": 1}, "method": "One abrupt interface between two stoichiometric slabs in vacuum, at 0 K, with the film strained to the substrate. Each crystal was relaxed beforehand in r²SCAN+rVV10 in VASP. The learned potential PET-MAD ranked its faces and endings, and with D3 chose the arrangement, and but for a ferromagnet set the film's thinning and inner displacements and each slab's far face, which DFT holds as they are. r²SCAN+rVV10 in our DFT code (PAW, 480 eV, dipole correction) relaxed up to 6 Å on each side of the interface, and the same atoms of each slab alone, for up to three pairs of endings. The values are those of the pair with the highest work of separation less what its two cuts cost in the potential. Band edges are those of the unstrained bulk crystals in HSE06, plus any spin–orbit shift from r²SCAN in VASP, lined up by the atoms' potentials in each slab's middle, and followed to the interface along any field there.", "check_against_measurements": {"summary": "The barriers were compared with published measurements on 249 pairs, whatever face was measured and with a pair's two barriers related by its measured gap, and were 0.45 eV off for electrons and 0.53 for holes (root mean square), with the largest misses on wide gaps. Their differences between two substrates under one metal beat predicting none, though for electrons only narrowly without the gaps of over 5 eV, but those between two metals on one substrate didn't: they were 0.44 eV off against 0.38, though 70% of those measured at 0.2 eV or more had the right sign. The works were compared with those of 62 pairs, mostly from liquid drops on ceramics or glass and then raised by 28% (the median by which the solid metals' calculated surface energies exceed their liquids' measured surface tensions), and were 0.76 J/m² too high on average, most of all on nitrides, SiC and diamond, and their differences were worse than predicting none (1.04 against 0.54 J/m²). The dipole is unchecked. Where two metals' barriers were calculated to differ by 0.65 eV or more, the measured difference was typically a third of that, so a ranking of metals is the calculation's, and may not hold in real contacts. The 25 electron barriers that were calculated at 0.6 eV or less, with 1.5 eV or more for holes, were 0.5 eV too low on average. About a fifth of the library was added after this comparison: most of its magnets, ordered alloys and semimetals, every crystal of over 24 atoms, and those with Pr, Nd or a noble gas. Eleven electron barriers with those metals, seven of them Cr's, were then 0.77 eV off, or 0.43 without Cr on BN, which was 2.2 eV too low. Three more were stopped unfinished.", "properties": {"electron barrier": {"bar": "missed, with an error in a change of substrate of 0.63 eV, against a bar of 0.40 and 1.31 for predicting no change", "least_change_taken_as_resolved": "0.65 eV"}, "hole barrier": {"bar": "missed, with an error in a change of substrate of 0.80 eV, against a bar of 0.40 and 1.71 for predicting no change", "least_change_taken_as_resolved": "0.8 eV"}}, "failed": {"a barrier's change between two metals on one substrate": "an error of 0.44 eV, against a bar of 0.40 and 0.38 for predicting no change", "work of separation": "an error in a change of 1.04 J/m², against a bar of 0.45 and 0.54 for predicting no change"}}, "known_limit": "Against measurements of liquid metals on crystals with a gap, this method's works of separation did worse than predicting no change. They are those of ideal, clean faces, and can be many times the measured ones, above all on diamond, SiC and nitrides. Where a line on other endings gives only their values, their warnings weren't printed. Such an ending may have a field, charge in its bands, next to no gap or rearranged atoms, as about half of those in a test of junctions did. Our DFT code often warns that a k-mesh, which is shifted off Γ, lacks the crystal's symmetry. For 107 bulk crystals with that warning, the HSE06 gaps were within 0.1 eV of VASP's. Its effect on the slabs is untested.", "warnings": ["Nothing tests whether the two crystals would react, or whether this interface could be grown. Other faces, endings or oxygen contents can give very different values."], "substrate": {"formula": "NaCl", "space_group": "Fm-3m", "lattice_lengths_A": [5.551, 5.551, 5.551], "face": "(100)", "cells_in_the_ending": 1, "outer_planes_before_relaxing": "NaCl, NaCl at 2.8 Å", "hse06_gap_eV": 6.69, "spin_orbit_coupling_included": false, "bare_ionisation_energy_eV": 7.54, "bare_electron_affinity_eV": 0.85}, "film": {"formula": "HfW2", "space_group": "Fd-3m", "lattice_lengths_A": [7.558, 7.558, 7.558], "face": "(100)", "cells_in_the_ending": 1, "outer_planes_before_relaxing": "Hf, W₂ at 0.9 Å, Hf at 1.9 Å, W₂ at 2.8 Å", "bare_work_function_eV": 3.73}, "fit": "1 cell of HfW₂(100) on 2 of NaCl(100), with [01-1] along [001], in 30.8 Å² and 49 atoms; the film is strained by +3.9% and +3.9% in the plane and −3.3% along its normal", "values": {"electron_barrier_eV": 1.89, "hole_barrier_eV": 4.8, "work_of_separation_J_per_m2": 0.85, "shortest_distance_across_A": 2.56, "interface_dipole_eV": 0.99}, "standard_errors": {"work_of_separation_J_per_m2": 0.01, "electron_barrier_eV": 0.11, "hole_barrier_eV": 0.11, "interface_dipole_eV": 0.33, "shortest_distance_across_A": 0.04}, "definitions": {"electron_barrier_eV": "The substrate's conduction edge less the Fermi level.", "hole_barrier_eV": "The Fermi level less the substrate's valence edge.", "work_of_separation_J_per_m2": "The energy to part the interface into two relaxed slabs, with the film still strained.", "shortest_distance_across_A": "The shortest distance between an atom of the substrate and one of the film.", "interface_dipole_eV": "How far joining raises the film's levels against the substrate's, from where a common vacuum level puts them.", "standard_errors": "Rough allowances for tied endings, a field in a slab or charge in r²SCAN's bands. They aren't statistical, and leave out the method's own error."}, "search": ["the learned potential PET-MAD, with D3's dispersion, relaxed 32 placings of 2 pairs of endings, and has a work of separation of 1.01 J/m² for this one", "NaCl ends, before relaxing and in one cell of its face, in NaCl, NaCl at 2.8 Å", "HfW₂ ends, before relaxing and in one cell of its face, in Hf, W₂ at 0.9 Å, Hf at 1.9 Å, W₂ at 2.8 Å"], "other_endings": ["in the same DFT with HfW₂ ending in W₂, Hf at 0.9 Å, W₂ at 1.9 Å, Hf at 2.8 Å, which ranks 0.01 J/m² behind: electron barrier 1.67 eV, hole barrier 5.01 eV, dipole +1.64 eV and work of separation 0.83 J/m²", "another pair of endings ties with the first, in this ranking or in the potential's alone, so its values could have come first"], "bonding": "shortest distance across 2.56 Å (Hf–Cl, the film's atom first); contacts within 1.17 times their covalent radii and 0.7 Å of both atoms' shortest: Hf–Cl 3.2 per nm² at 2.56 Å, W–Na 6.5 per nm² at 3.54–3.55 Å, Hf–Na 3.2 per nm² at 3.87 Å", "structure": {"cell_A": [[3.925, 3.925, 0.0], [-3.925, 3.925, 0.0], [0.0, 0.0, 44.8]], "symbols": "Na Cl Na Cl Na Cl Na Cl Na Cl Na Cl Na Cl Na Cl Na Cl Na Cl Na Cl Na Cl Na Cl Na Cl W W Hf W W Hf W W Hf W W Hf W W Hf W W Hf W W Hf", "substrate_atoms": 28, "positions_from_the_learned_potential_A": [[-3.92, 3.92, 7.22], [-1.96, 5.89, 7.11], [-1.95, 5.89, 9.93], [0.0, 3.92, 9.96], [0.0, 0.0, 12.72], [1.96, 1.96, 12.72], [1.96, 1.96, 15.5], [-0.0, 3.93, 15.5], [0.0, 0.0, 18.28], [1.96, 1.96, 18.28], [1.96, 1.97, 21.04], [-0.0, 0.0, 21.1], [3.92, 3.93, 23.8], [-1.96, 5.88, 23.99], [0.0, 3.92, 7.22], [-1.96, 1.96, 7.11], [-1.95, 1.97, 9.93], [-3.92, 3.92, 9.96], [0.0, 3.93, 12.72], [1.96, 5.89, 12.72], [-1.96, 1.96, 15.5], [3.93, 3.93, 15.5], [0.0, 3.93, 18.28], [1.96, 5.89, 18.28], [-1.96, 1.97, 20.92], [0.0, 3.93, 21.18], [0.02, 3.93, 24.03], [-1.96, 1.98, 23.72], [0.93, 4.88, 37.69], [-0.88, 3.07, 37.68], [1.99, 2.0, 36.88], [-2.92, 2.99, 36.07], [-0.95, 1.02, 36.06], [0.03, 3.97, 35.13], [1.01, 1.02, 34.23], [2.97, 2.99, 34.23], [-1.94, 2.0, 33.31], [1.01, 2.99, 32.38], [-0.96, 4.95, 32.38], [0.02, 0.04, 31.46], [1.0, 4.95, 30.55], [-0.96, 2.99, 30.55], [1.99, 2.0, 29.62], [-2.93, 2.99, 28.72], [-0.95, 1.02, 28.73], [0.02, 3.96, 27.83], [1.02, 1.04, 26.94], [2.95, 2.97, 26.96], [-1.94, 1.99, 26.26]], "relaxed_positions_A": [[-3.92, 3.92, 7.22], [-1.96, 5.89, 7.11], [-1.95, 5.89, 9.93], [0.0, 3.92, 9.96], [0.0, 0.0, 12.72], [1.96, 1.96, 12.72], [1.96, 1.96, 15.5], [0.0, 3.93, 15.5], [0.0, 0.0, 18.28], [1.96, 1.96, 18.28], [1.97, 1.97, 21.08], [0.0, 0.01, 21.05], [3.93, 3.94, 23.85], [-1.96, 5.9, 23.79], [0.0, 3.92, 7.22], [-1.96, 1.96, 7.11], [-1.95, 1.97, 9.93], [-3.92, 3.92, 9.96], [0.0, 3.93, 12.72], [1.96, 5.89, 12.72], [-1.96, 1.96, 15.5], [3.93, 3.93, 15.5], [0.0, 3.93, 18.28], [1.96, 5.89, 18.28], [-1.96, 1.97, 20.98], [0.0, 3.93, 21.09], [0.01, 3.94, 24.08], [-1.95, 1.98, 23.76], [0.93, 4.87, 37.76], [-0.88, 3.05, 37.75], [1.99, 1.99, 36.95], [-2.92, 2.97, 36.14], [-0.95, 1.0, 36.13], [0.02, 3.95, 35.2], [1.0, 1.01, 34.3], [2.96, 2.97, 34.3], [-1.94, 1.99, 33.38], [1.0, 2.97, 32.45], [-0.96, 4.93, 32.45], [0.02, 0.03, 31.53], [1.01, 4.94, 30.64], [-0.97, 2.96, 30.64], [1.98, 1.99, 29.71], [-2.93, 2.98, 28.79], [-0.96, 1.0, 28.79], [0.02, 3.95, 27.95], [1.04, 1.05, 27.08], [2.91, 2.92, 27.08], [-1.95, 1.99, 26.32]], "largest_force_eV_per_A": 0.021}, "run_times": ["structure search with the learned potential PET-MAD and D3 (49 atoms): 133 s on 16 vCPUs (AMD EPYC).", "r²SCAN+rVV10 potentials and edges of a bulk crystal in our DFT code (2 atoms): 4 s on 16 vCPUs (AMD EPYC).", "HSE06 band edges of a bulk crystal in our DFT code (2 atoms): 5 s on 16 vCPUs (Intel Xeon).", "r²SCAN+rVV10 relaxation of a slab in our DFT code, 5 runs (21 to 49 atoms): 13 to 172 s each on 16 vCPUs (AMD EPYC, Intel Xeon).", "r²SCAN+rVV10 single point of a slab in our DFT code, 5 runs (21 to 49 atoms): 19 to 98 s each on 16 vCPUs (AMD EPYC, Intel Xeon)."]}